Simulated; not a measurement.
{"reaction": "HfF4 + SiF2 → Hf(SiF3)F3", "what": "Insertion in the gas: SiF2 inserts into the Hf–F bond.", "about": "One reaction of two uncharged molecules in the gas. The first is a precursor for atomic layer or chemical vapour deposition, a fragment of one or the product of its earlier exchanges, and the other a co-reactant, etchant, by-product or radical that it may meet. Such reactions run where doses overlap, and are only analogues of those on a surface. The reaction was listed by rule, so the same pair may react faster in another way, and its molecules may never have been made. Each is taken as a monomer, though some, such as BH3 and many of Al's, dimerise. Formulas show which atoms are joined, and no multiple bonds.", "method": {"program": "PySCF 2.15.1, in Gaussian basis sets with density fitting. Elements beyond Kr have scalar-relativistic core potentials, and lighter ones no relativity.", "search": "The learned potential OrbMol-v2 searched each molecule's shapes, conformers and spins. It sought the path from random guesses with the bonds half made, and by drawing the free molecules together, and followed each saddle down on both sides. Isomers of one complex are taken to interconvert freely.", "structures": "The lowest few forms of each molecule and the lowest path's saddles were relaxed in ωB97X-D3(BJ), in def2-TZVP with def2-SVP on C and H. So were that path's intermediates, and the reactants' complex and the deepest one where the potential binds them by over 34 kJ/mol, in one whole spin. That functional also gave the harmonic vibrations (by finite differences), the dipoles, the Mayer bond orders and the Hirshfeld charges, whose free atoms are spherical, spin-restricted Hartree–Fock ones.", "energies": "Single points on those structures in def2-TZVPD, with no counterpoise correction. ωB97M-V is the main method, and each molecule has the spin that is lowest in it. Open shells are unrestricted, and so is a singlet saddle, pair's complex or molecule with a partly filled d shell, where ωB97X-D3(BJ) finds that lower. Those states were tested for stability only in that functional, from which the others start. The d⁰ molecules of Cr, Ru and Os were tested too, unless a doubt says otherwise, but are taken as open shells only where all four functionals prefer that by 8 kJ/mol or more, since exact exchange favours it. Other singlet molecules are restricted and untested. r²SCAN has no exact exchange, and usually puts barriers too low. Spin–orbit coupling is left out, but for the levels of free O, OH and halogen atoms, which are from separate first-order PBE0 runs in our DFT code.", "CCSD(T)": "On restricted Hartree–Fock orbitals with a frozen core, in def2-TZVPP, plus MP2's change on going to def2-QZVPP. It isn't extrapolated to a complete basis. Transition metals' outer s and p shells, and the d shells of Ga to Br and In to I, are correlated in these valence bases with no counterpoise correction, which overbinds their saddles and complexes (by up to 26 kJ/mol, or 39%, in a few tests in MP2).", "thermal_terms": "Ideal gases at 1 bar, of rigid rotors with unscaled harmonic vibrations, each in one conformer. The entropy of modes under about 100 cm⁻¹ is damped by Grimme's formula. All the methods share these terms.", "rates": "Transition-state theory from the free reactants over each saddle, with Eckart's tunnelling. That is in series with their meeting, as hard spheres 5 Å across, and with the products' parting, by detailed balance with such a meeting (or for a single product, with its falling apart at kT/h). They're forward rates, in the limit of high pressure, with any complex in a steady state. An error of 10 kJ/mol changes one eightfold at 300 °C. The shared entropies' error can be tenfold too, and isn't in the spread."}, "known_errors": ["Against measurements on small molecules, ωB97M-V missed three of our five marks. Its reaction enthalpies are off by 7 kJ/mol on average (8%) in 27 cases with no transition metal, which passed, and by 20 (24%) in 14 with one, which missed. Its 16 rates of abstraction are off threefold on average, which passed. Its 12 other rates are off twentyfold, and their changes between like cases by 106%, which missed. The worst are its only two of transition metals: Ti(NMe2)4 with NH3 is ten million times too slow, for no known reason, and Fe(CO)4 with H2, which changes spin, 20,000 times too fast. Its 20 activation energies are off by 7 kJ/mol (42%), which missed. In that order CCSD(T), which lacks that Ti case, is off by 6%, 16%, elevenfold, eightfold and 21%. Four more cases have no calculated rate. Nearly all the rates are of silanes and germanes, and none is of Mo, W, Ru, Rh or Ir, nor of an exchange between centres, a silylation, an addition to an oxo or a transfer of O.", "In 47 random cases with a rate, most of them small, a separate search from other random starts gave one over ten times higher in 1 (2%), by 300,000 times, and over ten times lower in 2.", "DFT refines only the potential's lowest saddle for a stage, unless that fails. "], "molecules": {"HfF4": {"spin": "singlet", "reacting_bonds": ["Hf–F 1.90 Å, order 0.98"], "charges_e": ["Hf +1.07"], "dipole_D": 0.01, "symmetry_number": 12}, "SiF2": {"spin": "singlet", "dipole_D": 1.09, "symmetry_number": 2}, "Hf(SiF3)F3": {"spin": "singlet", "reacting_bonds": ["Hf–Si 2.73 Å, order 0.92", "Si–F 1.60 Å, order 1.14"], "charges_e": ["Hf +0.94", "Si +0.40"], "dipole_D": 2.47, "symmetry_number": 3}}, "the_parted_bond_in_the_product": "Hf–F 3.65 Å, order 0.02", "reaction_enthalpy_at_298_K_kJ_mol": {"ωB97M-V": -45.2, "PW6B95-D3(BJ)": -56.9, "PBE0-D3(BJ)": -68.8, "r²SCAN-D4": -70.1, "CCSD(T)": -57.8, "range": "24.9 kJ/mol, 42% of their mean size", "signs": "agree"}, "of_which_zero_point_kJ_mol": 7.8, "reaction_entropy_at_298_K_J_mol_K": -151.0, "ωB97M-V_reaction_free_energy_at_1_bar_kJ_mol": {"100 °C": 12.2, "200 °C": 28.6, "300 °C": 45.1, "400 °C": 61.6}, "paths": [{"whole_spin": "singlet", "tries": 192, "path": "The lowest that one search found. A lower one may exist.", "another_search": "Those tries were in two searches, of which the other gave a path that DFT didn't confirm whole.", "stages": [{"no_barrier": "On the potential the free reactants can fall together into an intermediate with both the old and the new bonds with no barrier. ωB97X-D3(BJ) single points at 18 places on that approach, from +0 to -108 kJ/mol over those molecules in their lowest spins, show none over 4 kJ/mol, though one between two of them wouldn't show, and that functional and basis tend to bind more than ωB97M-V does."}, {"saddle_between": "the reactants' complex and an intermediate with both the old and the new bonds, by descents in DFT", "imaginary_mode_cm-1": "49i", "enthalpy_over_the_free_reactants_at_298_K_kJ_mol": {"ωB97M-V": -5.4, "PW6B95-D3(BJ)": -6.5, "PBE0-D3(BJ)": -5.9, "r²SCAN-D4": -10.1, "CCSD(T)": -1.9, "range": "8.2 kJ/mol, of values near zero", "signs": "too near zero to tell"}, "of_which_zero_point_kJ_mol": 2.2, "entropy_at_298_K_J_mol_K": -135.6, "parting": ["Hf–F 1.94 Å, order 0.83"], "forming": ["Hf–Si 3.50 Å, order 0.10", "Si–F 2.51 Å, order 0.10"], "charge_on_the_first_reactants_atoms_e": 0.05, "structure_Å": "Hf 0.00 0.00 0.00; F 0.51 0.61 1.77; F -0.64 1.49 -0.99; F -1.42 -1.25 0.17; F 1.42 -0.81 -0.97; F 2.79 -0.04 3.70; Si 2.58 -0.70 2.25; F 3.25 0.42 1.30"}], "lowest_complexes_found": [{"what": "an intermediate with both the old and the new bonds", "enthalpy_over_the_free_reactants_at_298_K_kJ_mol": {"ωB97M-V": -89.1, "PW6B95-D3(BJ)": -88.6, "PBE0-D3(BJ)": -75.5, "r²SCAN-D4": -87.9, "range": "13.6 kJ/mol, 16% of their mean size", "signs": "agree"}, "entropy_at_298_K_J_mol_K": -172.0, "parting": ["Hf–F 2.26 Å, order 0.30"], "forming": ["Hf–Si 2.91 Å, order 0.07", "Si–F 1.75 Å, order 0.74"], "other_bonds_between_the_two": ["Hf–F 2.26 Å, order 0.30", "Hf–F 2.26 Å, order 0.30"], "charge_on_the_first_reactants_atoms_e": -0.05}]}], "rates": {"caution": "Some of these results are doubtful; see the notes after them.", "°C": [100, 200, 300, 400], "log10_rate_constant_cm3_per_molecule_and_s": {"ωB97M-V": [-12.9, -13.0, -13.1, -13.1], "PW6B95-D3(BJ)": [-12.7, -12.9, -13.0, -13.0], "PBE0-D3(BJ)": [-12.8, -12.9, -13.0, -13.0], "r²SCAN-D4": [-12.2, -12.5, -12.6, -12.7], "CCSD(T)": [-13.4, -13.4, -13.4, -13.4], "range": [1.2, 0.9, 0.8, 0.7]}, "ωB97M-V_log10_chance_per_collision": [-3.4, -3.5, -3.6, -3.7], "ωB97M-V_limited_at_300_°C_by": "a saddle", "ωB97M-V_tunnelling_factor_at_the_highest_saddle": [1.0, 1.0, 1.0, 1.0], "notes_on_the_results": {"caution": ["The other search's path has no rate, and may lie lower, so the real rate may be far higher than the one given."]}}, "doubts": ["A single product has to lose its energy in collisions, so at a reactor's low pressure the rate can be far lower, or the product may fall apart in another way.", "Some of these results are doubtful; see the notes after them."], "notes_on_the_results": {"doubts": ["DFT didn't confirm the potential's lowest saddle for a stage of the singlet path, so the one given is from its next, which was up to 39 kJ/mol higher.", "In DFT the singlet path stops at an intermediate, and the rest of the way wasn't followed, so a higher saddle may have been missed.", "Only one of the two searches found the lowest saddle on the potential, which isn't the one here, and it found no other near it. So this pair's saddles are easily missed, and a far lower one may exist.", "Its highest saddle lies below the free reactants in electronic energy, where transition-state theory overstates the rate.", "The other search's path has no rate, and may lie lower, so the real rate may be far higher than the one given."]}, "run_times": ["search over shapes, conformers and spins, with the learned potential OrbMol-v2, 3 runs (3 to 8 atoms): 10 to 27 s each on 4 vCPUs (AMD EPYC).", "ωB97X-D3(BJ) relaxations and vibrations, and single points in four functionals, in PySCF, 3 runs (5 to 8 atoms): 80 to 531 s each on 8 vCPUs (AMD EPYC, Intel Xeon).", "ωB97X-D3(BJ) relaxations and vibrations, and single points in four functionals, in PySCF (3 atoms): 40 s on 4 vCPUs (AMD EPYC).", "search for a reaction's path, with the learned potential OrbMol-v2, 2 runs (8 atoms): 126 to 196 s each on 16 vCPUs (AMD EPYC, Intel Xeon).", "ωB97X-D3(BJ) single points along a path, in PySCF, 2 runs (8 atoms): 107 to 148 s each on 8 vCPUs (AMD EPYC).", "ωB97X-D3(BJ) saddle search and vibrations, and single points in four functionals, in PySCF, 2 runs (8 atoms): 3,320 to 5,462 s each on 8 vCPUs (AMD EPYC).", "ωB97X-D3(BJ) relaxation of a complex, its vibrations, and single points in four functionals, in PySCF, 2 runs (8 atoms): 412 to 528 s each on 8 vCPUs (AMD EPYC).", "CCSD(T) in a triple-zeta basis, and MP2 in that and a quadruple-zeta one, in PySCF, 2 runs (8 atoms): 895 to 1,627 s each on 16 vCPUs (AMD EPYC).", "CCSD(T) in a triple-zeta basis, and MP2 in that and a quadruple-zeta one, in PySCF (5 atoms): 209 s on 8 vCPUs (AMD EPYC).", "CCSD(T) in a triple-zeta basis, and MP2 in that and a quadruple-zeta one, in PySCF (3 atoms): 43 s on 4 vCPUs (AMD EPYC)."]}